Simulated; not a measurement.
{"formula": "NiMn3Cr8S16", "space_group": "R3m", "property": "Bader charges", "method": {"name": "r²SCAN, with Bader's analysis of the density", "program": "our DFT code", "known_error": "In our tests on over 100 crystals, our DFT code's and VASP's mean charges of an element differed by 0.01 e in the median, and by about 0.3 e at most, in perchlorates, where our DFT code's match a calculation with all the electrons."}, "notes": ["Sites are numbered by element in the order of the structure's list, and are given only where an element's atoms differ by 0.05 e or more.", "A Bader charge is not an oxidation state: in a salt it's usually smaller, and in an alloy it also counts how the atoms share the space.", "Our own script averages the atoms' charges, and gives any maximum of the density on a bond between two like atoms of a non-metal or metalloid to those atoms.", "The remaining notes are on the crystal's structure and ground state.", "r²SCAN's large moments can open a gap in a chalcogenide or pnictide of Fe, Co or Ni that is really a metal, as FeSe is, though a real gap may also be over twice as wide.", "r²SCAN can choose the wrong magnetic order, or give one to a crystal that really has none."], "values": {"mean_charges_e": {"Ni": 0.83, "Mn": 1.25, "Cr": 1.42, "S": -1.0}, "charges_of_unlike_sites_e": {"S1": -1.0, "S2": -1.03, "S3": -1.0, "S4": -0.97, "S5": -1.0, "S6": -1.01, "S7": -0.94, "S8": -1.03}, "mean_basin_volumes_Å3": {"Ni": 13.7, "Mn": 13.7, "Cr": 9.7, "S": 23.4}}, "structure": {"cell": {"a": 7.082, "c": 35.065}, "sites": [["Ni", "3a", 0, 0, -0.0015], ["Mn", "3a", 0, 0, 0.1247], ["Mn", "3a", 0, 0, 0.4986], ["Mn", "3a", 0, 0, 0.6249], ["Cr", "3a", 0, 0, 0.3122], ["Cr", "3a", 0, 0, 0.8121], ["Cr", "9b", 0.1655, 0.8345, 0.8954], ["Cr", "9b", 0.1659, 0.8341, 0.3946], ["S", "3a", 0, 0, 0.1927], ["S", "3a", 0, 0, 0.4308], ["S", "3a", 0, 0, 0.6922], ["S", "3a", 0, 0, 0.933], ["S", "9b", 0.152, 0.848, 0.2685], ["S", "9b", 0.1519, 0.8481, 0.7683], ["S", "9b", 0.1759, 0.8241, 0.0219], ["S", "9b", 0.1811, 0.8189, 0.5222]], "relaxed_in": "r²SCAN", "starting_structure": "a guess, made by putting other elements into another crystal's structure, and relaxing or resizing it with learned potentials"}, "ground_state": {"method": "r²SCAN", "program": "our DFT code", "energy_above_hull_meV_per_atom": 4, "magnetic_order": "ferrimagnetic"}, "run_times": {"this_property": ["Our DFT code, r²SCAN single point with Bader charges (28 atoms, 98 k-points, spin-polarised): 1.8 min on 16 vCPUs (AMD EPYC)."]}}